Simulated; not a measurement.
{"formula": "Ag10Ge3S11", "space_group": "P-1", "property": "effective masses", "method": {"name": "r²SCAN without spin–orbit coupling or phonons, as the bare bands' conductivity masses, averaged over each edge's carriers at 300 K", "program": "The DFT code and BoltzTraP2 26.3.1", "known_error": "In our tests against HSE06 with spin–orbit coupling, r²SCAN's mean masses were 8% off for the electrons of 12 semiconductors and 13% off for the holes of nine, which were mostly too light."}, "notes": ["A carrier's mass is the harmonic mean over directions.", "The distance to the next band is the least at one k-point, among the states within 0.1 eV of the edge.", "Coordinates of k are in the reciprocal axes of the conventional cell.", "The remaining notes are on the crystal's structure and ground state.", "r²SCAN puts Cu's and Ag's filled d levels too high, so such a compound's gap is typically 0.6 to 1.1 eV too narrow, and can close."], "structure": {"cell": {"a": 6.477, "b": 12.462, "c": 13.691, "alpha": 69.1, "beta": 80.61, "gamma": 79.34}, "sites": [["Ag", "2i", 0.0079, 0.265, 0.3139], ["Ag", "2i", 0.061, 0.6894, 0.4701], ["Ag", "2i", 0.1016, 0.9652, 0.6527], ["Ag", "2i", 0.209, 0.5831, 0.0335], ["Ag", "2i", 0.2369, 0.4003, 0.8299], ["Ag", "2i", 0.29, 0.8373, 0.1227], ["Ag", "2i", 0.2838, 0.3591, 0.6298], ["Ag", "2i", 0.3201, 0.0258, 0.8994], ["Ag", "2i", 0.3316, 0.7312, 0.8104], ["Ag", "2i", 0.3995, 0.9653, 0.2949], ["Ge", "2i", 0.1953, 0.181, 0.0641], ["Ge", "2i", 0.2982, 0.5154, 0.3017], ["Ge", "2i", 0.4849, 0.2067, 0.4598], ["S", "2i", 0.0261, 0.3349, 0.1064], ["S", "2i", 0.0302, 0.5277, 0.6614], ["S", "2i", 0.1062, 0.0135, 0.1808], ["S", "2i", 0.1089, 0.2057, 0.9057], ["S", "2i", 0.1823, 0.8682, 0.5148], ["S", "2i", 0.2819, 0.1532, 0.6133], ["S", "2i", 0.3228, 0.6872, 0.3084], ["S", "2i", 0.3951, 0.1719, 0.3283], ["S", "2i", 0.4554, 0.8217, 0.9462], ["S", "2i", 0.4757, 0.4971, 0.1537], ["S", "2i", 0.4842, 0.3977, 0.4341]], "relaxed_in": "r²SCAN", "starting_structure": "a guess, made by putting other elements into another crystal's structure, and relaxing or resizing it with learned potentials"}, "values": {"electron_mass_mₑ": 0.25, "electron_masses_by_direction_mₑ": {"at 33° from [1−11]": 0.22, "at 20° from the normal to the ab plane": 0.25, "at 7° from [110]": 0.28}, "electron_density_of_states_mass_mₑ": 0.24, "effective_density_of_conduction_states_at_300_K_per_cm3": 3e+18, "conduction_bottom_at": "Γ", "distance_to_the_next_conduction_band_eV": 0.83, "hole_mass_mₑ": 2.0, "hole_masses_by_direction_mₑ": {"at 19° from a": 1.1, "at 10° from [10−1]": 2.7, "at 11° from the normal to the ac plane": 5.8}, "hole_density_of_states_mass_mₑ": 3.5, "effective_density_of_valence_states_at_300_K_per_cm3": 1.6e+20, "valence_top_at": "near k = (0.5, 0.56, 0.33)", "distance_to_the_next_valence_band_eV": 0.0}, "ground_state": {"method": "r²SCAN", "program": "dft", "energy_above_hull_meV_per_atom": 1, "magnetic_order": "none"}, "run_times": {"this_property": ["r²SCAN single point with band energies, 7 runs (48 atoms, 12 k-points): from 11 s (bands at 1 k-point) to 5.3 min (bands at 320 k-points) on 16 vCPUs, summing to 18 min.", "BoltzTraP2, band interpolation and Boltzmann transport (48 atoms, 7 bands, 643 irreducible k-points): 23 s on 4 vCPUs (AMD EPYC).", "Together these used 4.7 vCPU-hours."]}}